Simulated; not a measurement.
{"formula": "FrCl4F", "space_group": "C2/m", "property": "effective masses", "method": {"name": "r²SCAN+rVV10 without spin–orbit coupling or phonons, as the bare bands' conductivity masses, averaged over each edge's carriers at 300 K", "program": "The DFT code and BoltzTraP2 26.3.1"}, "notes": ["A carrier's mass is the harmonic mean over directions.", "The distance to the next band is the least at one k-point, among the states within 0.1 eV of the edge.", "Values are capped at 50 mₑ. A heavier mass is only rough, and the interpolation's noise can make it far too light.", "Coordinates of k are in the reciprocal axes of the conventional cell.", "The remaining notes are on the crystal's structure and ground state.", "Nearly all the compounds of Fr from which the hull is built are copies of like elements' compounds, so a missing competing phase is likelier than usual.", "The gap of a halide in r²SCAN+rVV10 is typically 25 to 35% too narrow, by our tests."], "caution": "Some of these results are doubtful; see the notes after them.", "structure": {"cell": {"a": 9.654, "b": 5.943, "c": 6.968, "beta": 96.02}, "sites": [["Fr", "2a", 0, 0, 0], ["Cl", "4i", 0.1577, 0, 0.5556], ["Cl", "4i", 0.3253, 0, 0.7676], ["F", "2b", 0, 0.5, 0]], "relaxed_in": "r²SCAN+rVV10", "starting_structure": "a guess, made by putting other elements into another crystal's structure, with its cell estimated from like compounds, by learned potentials and a fit to DFT's volumes"}, "values": {"electron_mass_mₑ": 0.7, "electron_masses_by_direction_mₑ": {"along [101]": 0.24, "along b": 19, "at 18° from [10−1]": "over 50"}, "electron_density_of_states_mass_mₑ": 5.8, "effective_density_of_conduction_states_at_300_K_per_cm3": 3.5e+20, "conduction_bottom_at": "zone-boundary point k = (1, 0, 0)", "distance_to_the_next_conduction_band_eV": 1.49, "hole_mass_mₑ": 4.3, "hole_masses_by_direction_mₑ": {"at 10° from [101]": 1.7, "along b": 17, "at 9° from [10−1]": 23}, "hole_density_of_states_mass_mₑ": 8.5, "effective_density_of_valence_states_at_300_K_per_cm3": 6.2e+20, "valence_top_at": "zone-boundary point k = (0, 0, 0.5)", "distance_to_the_next_valence_band_eV": 0.0}, "ground_state": {"method": "r²SCAN+rVV10", "program": "dft", "energy_above_hull_meV_per_atom": 73, "magnetic_order": "none"}, "notes_on_the_results": {"notes": ["Electrons, whose edge lies at the zone-boundary point k = (1, 0, 0): 0.24 mₑ along [101], 19.0 along b and 110 at 18° from [10−1], with a harmonic mean of 0.70. Their density-of-states mass, with all bands and valleys, is 5.80 mₑ. At the edge's own wavevector, the next band lies 1.69 eV higher. Among the states within 0.1 eV of the edge, that vertical distance falls to about 1.49 eV.", "The interpolation failed our checks on a uniform k-mesh of 288 points, so these masses are from one of 700, with any finer points near the band edges.", "The remaining notes are on the crystal's structure and ground state.", "The crystal's relaxation began in space group C2/c with 12 atoms in the primitive cell, and ended within 0.03 Å of the higher symmetry of space group C2/m."], "on_the_method": {"known_error": "We have no test on bands as narrow as its holes', whose masses depend strongly on the functional, and whose real carriers often hop as small polarons, while in our tests the electrons' masses of 12 semiconductors were 8% off HSE06's."}}, "run_times": {"this_property": ["r²SCAN+rVV10 single point with band energies (6 atoms, 48 k-points, bands at 82 k-points): 27 s on 4 vCPUs (Intel Xeon).", "r²SCAN+rVV10 single point with band energies, 9 runs (6 atoms, 48 k-points): from 10 s (bands at 265 k-points) to 32 s (bands at 761 k-points) on 16 vCPUs (Intel Xeon), summing to 2.9 min.", "BoltzTraP2, band interpolation and Boltzmann transport (6 atoms, 5 bands, 607 irreducible k-points): 10 s on 4 vCPUs (AMD EPYC).", "BoltzTraP2, band interpolation and Boltzmann transport (6 atoms, 5 bands, 1,698 irreducible k-points): 19 s on 32 vCPUs (AMD EPYC).", "Together these used 59 vCPU-minutes."]}}